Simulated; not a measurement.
{"series": "Wet etching by HF with H₃O⁺, with 3 further water molecules: M(OH)₂ with two M′H₃ groups, one of which leaves", "what_changes": "the elements M and M′", "about": "These values are gathered from the members' own records, and the series may have further members that aren't given here. A pair of members is compared in the methods that have both. The methods disagree on it if two put it in opposite orders, each by more than any stated margin, and it's otherwise too close to tell if one is within that margin. Signs are counted likewise. A percentage is null where the mean size is within the margin. Agreement between methods doesn't show that they're right.", "quantities": [{"quantity": "the free-energy barrier at 25 °C, in kJ/mol, as the largest rise from the separate reactants, their complex or an intermediate", "methods_and_checks": ["Each cluster is a free molecule, whose name gives the bond that breaks after a dash, or as atoms 1 and 2 of its SMILES, and one step's rate isn't a film's etch rate. The functionals' values are def2-TZVPD single points by PySCF 2.15.1, in SMD water unless another continuum is named, on B3LYP-D4's structures, which a learned potential proposed, and with B3LYP-D4's vibrations. Any CCSD(T) is Psi4 1.11's DLPNO, with MP2's correction to the basis limit and ωB97M-V's solvation. The separate reactants are the cluster alone, and the etchant with its waters, each at 1 mol/L but for water, which is pure. Every method's barrier is along the path whose top is the lowest found by ωB97M-V, though it may start from a minimum beside that path, and every method's highest free energy is on that same path, which needn't be the lowest by the other methods. These calculations missed their check against measurements. ωB97M-V's barriers are 13 kJ/mol (17%) off on average for molecules in water, and order 49 of 53 clearly different pairs rightly, but its differences are about as far off as the measured ones are large. Against films' etch rates it's 27 kJ/mol (30%) off for Si, Ge and their compounds, and 44 (54%) too low for metals' oxides. It orders only 24 of 35 clear pairs of films rightly, and wrongly makes nitride faster than silica in dilute HF, and Ge slower than Si in H₂O₂.", "The etchant's parts start together, and the cost of bringing them together from a dilute bath is left out."], "members": [{"member": "Si(SiH₃)(OH)₂–SiH₃", "note": "Associative. Its zero leaves out the coming together of HF and H₃O⁺ from a dilute bath, whose free energy is +21 kJ/mol by ωB97M-V at 1 mol/L, from three waters round each.", "ωB97M-V": 87.6, "PBE0-D3(BJ)": 95.4, "r²SCAN-D4": 91.8, "LC-ωPBE-D3(BJ)": 111.2, "ωB97M-V in C-PCM": 113.0}, {"member": "Si(GeH₃)(OH)₂–GeH₃", "note": "Associative. Its zero leaves out the coming together of HF and H₃O⁺ from a dilute bath, whose free energy is +21 kJ/mol by ωB97M-V at 1 mol/L, from three waters round each.", "ωB97M-V": 69.8, "PBE0-D3(BJ)": 78.6, "r²SCAN-D4": 73.5, "LC-ωPBE-D3(BJ)": 97.2, "ωB97M-V in C-PCM": 94.5}, {"member": "Ge(SiH₃)(OH)₂–SiH₃", "note": "Associative. Its zero leaves out the coming together of HF and H₃O⁺ from a dilute bath, whose free energy is +21 kJ/mol by ωB97M-V at 1 mol/L, from three waters round each.", "ωB97M-V": 161.9, "PBE0-D3(BJ)": 158.2, "r²SCAN-D4": 157.3, "LC-ωPBE-D3(BJ)": 175.1, "ωB97M-V in C-PCM": 185.8}, {"member": "Ge(GeH₃)(OH)₂–GeH₃", "note": "Associative. Its zero leaves out the coming together of HF and H₃O⁺ from a dilute bath, whose free energy is +21 kJ/mol by ωB97M-V at 1 mol/L, from three waters round each.", "ωB97M-V": 144.9, "PBE0-D3(BJ)": 144.3, "r²SCAN-D4": 138.9, "LC-ωPBE-D3(BJ)": 163.6, "ωB97M-V in C-PCM": 167.2}], "agreement": {"margin": 4.0, "all methods": {"on_each_member's_sign": {"agree": 4, "disagree": 0}, "on_each_pair's_order": {"agree": 6, "disagree": 0}}, "PBE0-D3(BJ) against ωB97M-V": {"on_each_member's_sign": {"agree": 4, "disagree": 0}, "on_each_pair's_order": {"agree": 6, "disagree": 0}, "mean_difference": 3.07, "mean_absolute_difference_as_percent_of_the_mean_size": 4.5, "mean_absolute_difference_in_changes_between_members_as_percent_of_their_mean_size": 13.8}, "r²SCAN-D4 against ωB97M-V": {"on_each_member's_sign": {"agree": 4, "disagree": 0}, "on_each_pair's_order": {"agree": 6, "disagree": 0}, "mean_difference": -0.675, "mean_absolute_difference_as_percent_of_the_mean_size": 4.0, "mean_absolute_difference_in_changes_between_members_as_percent_of_their_mean_size": 11.7}, "LC-ωPBE-D3(BJ) against ωB97M-V": {"on_each_member's_sign": {"agree": 4, "disagree": 0}, "on_each_pair's_order": {"agree": 6, "disagree": 0}, "mean_difference": 20.7, "mean_absolute_difference_as_percent_of_the_mean_size": 17.9, "mean_absolute_difference_in_changes_between_members_as_percent_of_their_mean_size": 14.2}, "ωB97M-V in C-PCM against ωB97M-V": {"on_each_member's_sign": {"agree": 4, "disagree": 0}, "on_each_pair's_order": {"agree": 6, "disagree": 0}, "mean_difference": 24.1, "mean_absolute_difference_as_percent_of_the_mean_size": 20.7, "mean_absolute_difference_in_changes_between_members_as_percent_of_their_mean_size": 3.0}}}, {"quantity": "the path's highest free energy above the separate reactants at 25 °C, in kJ/mol", "methods_and_checks": ["Each cluster is a free molecule, whose name gives the bond that breaks after a dash, or as atoms 1 and 2 of its SMILES, and one step's rate isn't a film's etch rate. The functionals' values are def2-TZVPD single points by PySCF 2.15.1, in SMD water unless another continuum is named, on B3LYP-D4's structures, which a learned potential proposed, and with B3LYP-D4's vibrations. Any CCSD(T) is Psi4 1.11's DLPNO, with MP2's correction to the basis limit and ωB97M-V's solvation. The separate reactants are the cluster alone, and the etchant with its waters, each at 1 mol/L but for water, which is pure. Every method's barrier is along the path whose top is the lowest found by ωB97M-V, though it may start from a minimum beside that path, and every method's highest free energy is on that same path, which needn't be the lowest by the other methods. These calculations missed their check against measurements. ωB97M-V's barriers are 13 kJ/mol (17%) off on average for molecules in water, and order 49 of 53 clearly different pairs rightly, but its differences are about as far off as the measured ones are large. Against films' etch rates it's 27 kJ/mol (30%) off for Si, Ge and their compounds, and 44 (54%) too low for metals' oxides. It orders only 24 of 35 clear pairs of films rightly, and wrongly makes nitride faster than silica in dilute HF, and Ge slower than Si in H₂O₂.", "The etchant's parts start together, and the cost of bringing them together from a dilute bath is left out."], "members": [{"member": "Si(SiH₃)(OH)₂–SiH₃", "ωB97M-V": 87.6, "PBE0-D3(BJ)": 95.4, "r²SCAN-D4": 91.8, "LC-ωPBE-D3(BJ)": 111.2, "ωB97M-V in C-PCM": 113.0}, {"member": "Si(GeH₃)(OH)₂–GeH₃", "ωB97M-V": 69.8, "PBE0-D3(BJ)": 78.6, "r²SCAN-D4": 73.5, "LC-ωPBE-D3(BJ)": 97.2, "ωB97M-V in C-PCM": 94.5}, {"member": "Ge(SiH₃)(OH)₂–SiH₃", "ωB97M-V": 159.0, "PBE0-D3(BJ)": 158.2, "r²SCAN-D4": 157.3, "LC-ωPBE-D3(BJ)": 175.1, "ωB97M-V in C-PCM": 177.2}, {"member": "Ge(GeH₃)(OH)₂–GeH₃", "ωB97M-V": 140.1, "PBE0-D3(BJ)": 142.6, "r²SCAN-D4": 138.9, "LC-ωPBE-D3(BJ)": 163.6, "ωB97M-V in C-PCM": 162.1}], "agreement": {"margin": 4.0, "all methods": {"on_each_member's_sign": {"agree": 4, "disagree": 0}, "on_each_pair's_order": {"agree": 6, "disagree": 0}}, "PBE0-D3(BJ) against ωB97M-V": {"on_each_member's_sign": {"agree": 4, "disagree": 0}, "on_each_pair's_order": {"agree": 6, "disagree": 0}, "mean_difference": 4.57, "mean_absolute_difference_as_percent_of_the_mean_size": 4.4, "mean_absolute_difference_in_changes_between_members_as_percent_of_their_mean_size": 10.7}, "r²SCAN-D4 against ωB97M-V": {"on_each_member's_sign": {"agree": 4, "disagree": 0}, "on_each_pair's_order": {"agree": 6, "disagree": 0}, "mean_difference": 1.25, "mean_absolute_difference_as_percent_of_the_mean_size": 2.4, "mean_absolute_difference_in_changes_between_members_as_percent_of_their_mean_size": 7.1}, "LC-ωPBE-D3(BJ) against ωB97M-V": {"on_each_member's_sign": {"agree": 4, "disagree": 0}, "on_each_pair's_order": {"agree": 6, "disagree": 0}, "mean_difference": 22.7, "mean_absolute_difference_as_percent_of_the_mean_size": 19.8, "mean_absolute_difference_in_changes_between_members_as_percent_of_their_mean_size": 10.6}, "ωB97M-V in C-PCM against ωB97M-V": {"on_each_member's_sign": {"agree": 4, "disagree": 0}, "on_each_pair's_order": {"agree": 6, "disagree": 0}, "mean_difference": 22.6, "mean_absolute_difference_as_percent_of_the_mean_size": 19.8, "mean_absolute_difference_in_changes_between_members_as_percent_of_their_mean_size": 7.6}}}]}